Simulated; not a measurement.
{"reaction": "Nb((CH3)3CN)(N(CH3)2)3 + SiH2Cl2 → Nb((CH3)3CN)(N(CH3)2)2Cl + SiH2ClN(CH3)2", "what": "Exchange of ligands in the gas: N(CH3)2 on Nb changes places with Cl on the Si of SiH2Cl2.", "abbreviations": {"(CH3)3CN": "tert-butylimido, bound by N"}, "about": "One reaction of two uncharged molecules in the gas. The first is a precursor for atomic layer or chemical vapour deposition, a fragment of one or the product of its earlier exchanges, and the other a co-reactant, etchant, by-product or radical that it may meet. Such reactions run where doses overlap, and are only analogues of those on a surface. The reaction was listed by rule, so the same pair may react faster in another way, and its molecules may never have been made. Each is taken as a monomer, though some, such as BH3 and many of Al's, dimerise. Formulas show which atoms are joined, and no multiple bonds.", "method": {"program": "PySCF 2.15.1, in Gaussian basis sets with density fitting. Elements beyond Kr have scalar-relativistic core potentials, and lighter ones no relativity.", "search": "The learned potential OrbMol-v2 searched each molecule's shapes, conformers and spins. It sought the path from random guesses with the bonds half made, and by drawing the free molecules together, and followed each saddle down on both sides. Isomers of one complex are taken to interconvert freely.", "structures": "The lowest few forms of each molecule and the lowest path's saddles were relaxed in ωB97X-D3(BJ), in def2-TZVP with def2-SVP on C and H. So were that path's intermediates, and the reactants' complex and the deepest one where the potential binds them by over 34 kJ/mol, in one whole spin. That functional also gave the harmonic vibrations (by finite differences), the dipoles, the Mayer bond orders and the Hirshfeld charges, whose free atoms are spherical, spin-restricted Hartree–Fock ones.", "energies": "Single points on those structures in def2-TZVPD, with no counterpoise correction. ωB97M-V is the main method, and each molecule has the spin that is lowest in it. Open shells are unrestricted, and so is a singlet saddle, pair's complex or molecule with a partly filled d shell, where ωB97X-D3(BJ) finds that lower. Those states were tested for stability only in that functional, from which the others start. The d⁰ molecules of Cr, Ru and Os were tested too, unless a doubt says otherwise, but are taken as open shells only where all four functionals prefer that by 8 kJ/mol or more, since exact exchange favours it. Other singlet molecules are restricted and untested. r²SCAN has no exact exchange, and usually puts barriers too low. Spin–orbit coupling is left out, but for the levels of free O, OH and halogen atoms, which are from separate first-order PBE0 runs in our DFT code.", "thermal_terms": "Ideal gases at 1 bar, of rigid rotors with unscaled harmonic vibrations, each in one conformer. The entropy of modes under about 100 cm⁻¹ is damped by Grimme's formula. All the methods share these terms.", "rates": "Transition-state theory from the free reactants over each saddle, with Eckart's tunnelling. That is in series with their meeting, as hard spheres 5 Å across, and with the products' parting, by detailed balance with such a meeting (or for a single product, with its falling apart at kT/h). They're forward rates, in the limit of high pressure, with any complex in a steady state. An error of 10 kJ/mol changes one eightfold at 300 °C. The shared entropies' error can be tenfold too, and isn't in the spread."}, "known_errors": ["Against measurements on small molecules, ωB97M-V missed three of our five marks. Its reaction enthalpies are off by 7 kJ/mol on average (8%) in 27 cases with no transition metal, which passed, and by 20 (24%) in 14 with one, which missed. Its 16 rates of abstraction are off threefold on average, which passed. Its 12 other rates are off twentyfold, and their changes between like cases by 106%, which missed. The worst are its only two of transition metals: Ti(NMe2)4 with NH3 is ten million times too slow, for no known reason, and Fe(CO)4 with H2, which changes spin, 20,000 times too fast. Its 20 activation energies are off by 7 kJ/mol (42%), which missed. In that order CCSD(T), which lacks that Ti case, is off by 6%, 16%, elevenfold, eightfold and 21%. Four more cases have no calculated rate. Nearly all the rates are of silanes and germanes, and none is of Mo, W, Ru, Rh or Ir, nor of an exchange between centres, a silylation, an addition to an oxo or a transfer of O.", "In 47 random cases with a rate, most of them small, a separate search from other random starts gave one over ten times higher in 1 (2%), by 300,000 times, and over ten times lower in 2.", "DFT refines only the potential's lowest saddle for a stage, unless that fails. "], "molecules": {"Nb((CH3)3CN)(N(CH3)2)3": {"spin": "singlet", "reacting_bonds": ["Nb–N 2.00 Å, order 0.85"], "charges_e": ["Nb +0.78"], "dipole_D": 0.88, "symmetry_number": 3}, "SiH2Cl2": {"spin": "singlet", "reacting_bonds": ["Si–Cl 2.04 Å, order 1.18"], "charges_e": ["Si +0.35"], "dipole_D": 1.23, "symmetry_number": 2}, "Nb((CH3)3CN)(N(CH3)2)2Cl": {"spin": "singlet", "reacting_bonds": ["Nb–Cl 2.36 Å, order 0.91"], "charges_e": ["Nb +0.74"], "dipole_D": 3.22, "symmetry_number": 1}, "SiH2ClN(CH3)2": {"spin": "singlet", "reacting_bonds": ["Si–N 1.70 Å, order 1.21"], "charges_e": ["Si +0.36"], "dipole_D": 2.21, "symmetry_number": 1}}, "reaction_enthalpy_at_298_K_kJ_mol": {"ωB97M-V": -78.5, "PW6B95-D3(BJ)": -78.2, "PBE0-D3(BJ)": -78.9, "r²SCAN-D4": -78.9, "range": "0.7 kJ/mol, 1% of their mean size", "signs": "agree"}, "of_which_zero_point_kJ_mol": 4.0, "reaction_entropy_at_298_K_J_mol_K": 15.2, "ωB97M-V_reaction_free_energy_at_1_bar_kJ_mol": {"100 °C": -84.0, "200 °C": -85.1, "300 °C": -86.2, "400 °C": -87.2}, "paths": [{"whole_spin": "singlet", "tries": 296, "path": "The lowest found. A lower one may exist.", "stages": [{"saddle_between": "the reactants' complex and the products' complex, by descents on the potential, whose saddle is like this one", "imaginary_mode_cm-1": "112i", "enthalpy_over_the_free_reactants_at_298_K_kJ_mol": {"ωB97M-V": -6.4, "PW6B95-D3(BJ)": -8.6, "PBE0-D3(BJ)": -2.4, "r²SCAN-D4": 1.5, "range": "10.1 kJ/mol, of values near zero", "signs": "too near zero to tell"}, "of_which_zero_point_kJ_mol": 7.8, "entropy_at_298_K_J_mol_K": -202.4, "parting": ["Nb–N 2.08 Å, order 0.61", "Si–Cl 2.06 Å, order 1.07"], "forming": ["Nb–Cl 3.40 Å, order 0.12", "Si–N 2.63 Å, order 0.18"], "charge_on_the_first_reactants_atoms_e": 0.02, "structure_Å": "Nb 0.00 0.00 0.00; C 0.07 -2.29 -3.24; H 0.11 -3.09 -2.48; H 1.07 -1.87 -3.36; H -0.24 -2.73 -4.20; C -0.92 -1.20 -2.81; C -2.32 -1.80 -2.61; H -2.68 -2.25 -3.55; H -3.04 -1.03 -2.30; H -2.30 -2.58 -1.84; C -0.98 -0.09 -3.88; H -1.35 -0.50 -4.83; H -1.65 0.72 -3.56; H 0.02 0.33 -4.05; N -0.48 -0.61 -1.56; C 0.65 2.56 -1.62; H 1.67 2.93 -1.84; H 0.34 1.90 -2.44; H -0.02 3.44 -1.61; N 0.61 1.85 -0.36; C 1.01 2.71 0.74; H 1.02 2.17 1.70; H 0.32 3.57 0.86; H 2.03 3.11 0.59; C 2.52 -0.34 1.55; H 1.93 0.21 2.29; H 3.17 0.37 1.02; H 3.18 -1.03 2.12; N 1.66 -1.09 0.64; C 2.48 -1.72 -0.40; H 2.96 -0.97 -1.06; H 3.28 -2.33 0.05; H 1.85 -2.37 -1.02; C -1.56 0.74 2.43; H -0.56 1.17 2.61; H -1.80 0.12 3.31; H -2.28 1.58 2.38; N -1.58 -0.05 1.21; C -2.84 -0.73 1.02; H -3.69 -0.01 0.99; H -3.04 -1.43 1.85; H -2.84 -1.30 0.09; Cl 0.36 -1.81 3.46; Si 0.90 -3.18 2.03; H 0.61 -4.45 2.74; H 2.33 -3.24 1.71; Cl -0.45 -3.33 0.47"}], "lowest_complexes_found": [{"what": "the products' complex", "enthalpy_over_the_free_reactants_at_298_K_kJ_mol": {"ωB97M-V": -147.3, "PW6B95-D3(BJ)": -143.4, "PBE0-D3(BJ)": -140.9, "r²SCAN-D4": -132.6, "range": "14.7 kJ/mol, 10% of their mean size", "signs": "agree"}, "entropy_at_298_K_J_mol_K": -220.1, "parting": ["Nb–N 2.33 Å, order 0.39", "Si–Cl 4.79 Å, order 0.00"], "forming": ["Nb–Cl 2.39 Å, order 0.94", "Si–N 1.82 Å, order 0.81"], "other_bonds_between_the_two": ["N–Si 1.99 Å, order 0.54"], "charge_on_the_first_reactants_atoms_e": 0.42}, {"what": "an intermediate with both the old and the new bonds, off the path that was found", "enthalpy_over_the_free_reactants_at_298_K_kJ_mol": {"ωB97M-V": -44.8, "PW6B95-D3(BJ)": -46.4, "PBE0-D3(BJ)": -43.6, "r²SCAN-D4": -37.0, "range": "9.4 kJ/mol, 22% of their mean size", "signs": "agree"}, "entropy_at_298_K_J_mol_K": -196.1, "parting": ["Nb–N 2.19 Å, order 0.48", "Si–Cl 2.15 Å, order 0.84"], "forming": ["Nb–Cl 2.85 Å, order 0.37", "Si–N 1.97 Å, order 0.63"], "charge_on_the_first_reactants_atoms_e": 0.24}]}], "rates": {"°C": [100, 200, 300, 400], "log10_rate_constant_cm3_per_molecule_and_s": {"ωB97M-V": [-16.1, -16.1, -16.1, -16.1], "PW6B95-D3(BJ)": [-15.8, -15.9, -15.9, -15.9], "PBE0-D3(BJ)": [-16.7, -16.6, -16.5, -16.4], "r²SCAN-D4": [-17.2, -17.0, -16.8, -16.7], "range": [1.4, 1.1, 0.9, 0.8]}, "ωB97M-V_log10_chance_per_collision": [-6.5, -6.6, -6.6, -6.6], "ωB97M-V_limited_at_300_°C_by": "a saddle", "ωB97M-V_tunnelling_factor_at_the_highest_saddle": [1.0, 1.0, 1.0, 1.0]}, "doubts": ["Some of these results are doubtful; see the notes after them."], "notes_on_the_results": {"doubts": ["Its highest saddle lies below the free reactants in electronic energy, where transition-state theory overstates the rate. No barrier was sought on the way into the complex before it."]}, "run_times": ["search over shapes, conformers and spins, with the learned potential OrbMol-v2, 2 runs (34 to 42 atoms): 142 to 233 s each on 16 vCPUs (AMD EPYC).", "ωB97X-D3(BJ) relaxations and vibrations, and single points in four functionals, in PySCF (42 atoms): 8,097 s on 32 vCPUs (AMD EPYC).", "search over shapes, conformers and spins, with the learned potential OrbMol-v2, 2 runs (5 to 13 atoms): 13 to 32 s each on 4 vCPUs (AMD EPYC, Intel Xeon).", "ωB97X-D3(BJ) relaxations and vibrations, and single points in four functionals, in PySCF (5 atoms): 66 s on 4 vCPUs (AMD EPYC).", "ωB97X-D3(BJ) relaxations and vibrations, and single points in four functionals, in PySCF (34 atoms): 5,199 s on 16 vCPUs (AMD EPYC).", "ωB97X-D3(BJ) relaxations and vibrations, and single points in four functionals, in PySCF (13 atoms): 227 s on 8 vCPUs (Intel Xeon).", "search for a reaction's path, with the learned potential OrbMol-v2 (47 atoms): 5,155 s on 16 vCPUs (AMD EPYC).", "ωB97X-D3(BJ) saddle search and vibrations, and single points in four functionals, in PySCF (47 atoms): 14,497 s on 32 vCPUs (Intel Xeon).", "ωB97X-D3(BJ) relaxation of a complex, its vibrations, and single points in four functionals, in PySCF, 2 runs (47 atoms): 16,767 to 21,892 s each on 32 vCPUs (AMD EPYC).", "search for a reaction's path, with the learned potential OrbMol-v2 (47 atoms): 2,950 s on 32 vCPUs (AMD EPYC)."]}